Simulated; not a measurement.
{"formula": "RbEuZrF7", "space_group": "Cmcm", "property": "effective masses", "method": {"name": "r²SCAN without spin–orbit coupling or phonons, as the bare bands' conductivity masses, averaged over each edge's carriers at 300 K", "program": "The DFT code and BoltzTraP2 26.3.1"}, "notes": ["A carrier's mass is the harmonic mean over directions.", "The distance to the next band is the least at one k-point, among the states within 0.1 eV of the edge.", "A density-of-states mass is that of one band with both spins which would hold as many carriers.", "Spin–orbit coupling on its heavy atoms can change the masses markedly.", "The moments are held in their order, which a real crystal may have lost at 300 K. Another order, even of nearly the same energy, can halve or double a heavy mass.", "Values are capped at 50 mₑ. A heavier mass is only rough, and the interpolation's noise can make it far too light.", "r²SCAN puts europium's filled 4f states too high, so the holes here may be theirs where a real crystal's aren't.", "Coordinates of k are in the reciprocal axes of the conventional cell.", "The remaining notes are on the crystal's structure and ground state.", "r²SCAN can make the volume of a compound of divalent Eu 5% too small.", "r²SCAN puts europium's filled 4f states too high, so the real gap may be much wider than r²SCAN's.", "r²SCAN can choose the wrong magnetic order, or give one to a crystal that really has none."], "caution": "Some of these results are doubtful; see the notes after them.", "values": {"electron_mass_mₑ": 15, "electron_masses_by_direction_mₑ": {"along c": 7.9, "along b": 22, "along a": 37}, "electron_density_of_states_mass_mₑ": 11, "effective_density_of_conduction_states_at_300_K_per_cm3": 9.1e+20, "conduction_bottom_at": "zone-boundary point k = (0, 1, 0)", "distance_to_the_next_conduction_band_of_its_spin_eV": 0.0, "distance_to_the_conduction_bottom_of_the_other_spin_eV": 0.1, "hole_mass_mₑ": "over 50", "hole_masses_by_direction_mₑ": {"along a": "over 50", "along b": "over 50", "along c": "over 50"}, "hole_density_of_states_mass_mₑ": 36, "effective_density_of_valence_states_at_300_K_per_cm3": 5.5e+21, "valence_top_at": "zone-boundary point k = (0, 1, 0)", "distance_to_the_next_valence_band_of_its_spin_eV": 0.0, "distance_to_the_valence_top_of_the_other_spin_eV": "over 3"}, "structure": {"cell": {"a": 7.203, "b": 11.366, "c": 8.781}, "sites": [["Rb", "4a", 0, 0, 0], ["Eu", "4c", 0, 0.3175, 0.25], ["Zr", "4c", 0, 0.7065, 0.25], ["F", "4c", 0, 0.5263, 0.25], ["F", "8f", 0, 0.2799, 0.5198], ["F", "8g", 0.1686, 0.859, 0.25], ["F", "8g", 0.2204, 0.152, 0.25]], "relaxed_in": "r²SCAN", "starting_structure": "a guess, made by putting other elements into another crystal's structure, and relaxing or resizing it with learned potentials"}, "ground_state": {"method": "r²SCAN", "program": "dft", "energy_above_hull_meV_per_atom": 23, "magnetic_order": "ferromagnetic", "kind_of_order_is_decided_in_this_method": false}, "notes_on_the_results": {"notes": ["Holes, whose edge lies at the zone-boundary point k = (0, 1, 0): 240 mₑ along a, 1200 along b and 2500 along c, with a harmonic mean of 550. Their density-of-states mass, that of one band with both spins which would hold as many carriers as all their valleys do, is 36.2 mₑ. Two bands of one spin meet at the edge, to within 5 meV. The other spin's edge lies about 6.38 eV lower.", "The gap of these bands, 0.51 eV, is well under HSE06's, 2.50, so their edges may be other states than the real ones, or have other shapes.", "The remaining notes are on the crystal's structure and ground state.", "The magnetic order is undecided, since the lowest states are too close to rank with confidence."], "on_the_method": {"known_error": "We have no test on magnets or on bands as narrow as its electrons' and holes', whose masses depend strongly on the functional, and whose real carriers often hop as small polarons."}}, "run_times": {"this_property": ["r²SCAN single point with band energies, 7 runs (20 atoms, 180 k-points, spin-polarised): from 14 s (bands at 1 k-point) to 89 s (bands at 320 k-points) on 16 vCPUs, summing to 5.0 min.", "BoltzTraP2, band interpolation and Boltzmann transport (20 atoms, 24 bands, 279 irreducible k-points): 25 s on 4 vCPUs (AMD EPYC).", "Together these used 81 vCPU-minutes."]}}